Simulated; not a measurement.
{"formula": "GdCrOSe2", "space_group": "C2/m", "property": "magnetic ground state among collinear orders", "method": {"name": "r²SCAN", "program": "dft", "known_error": "On metals of V to Ni other than oxides and halides in our tests, it told rightly whether a magnet has a net moment or is an antiferromagnet in 82 of 96, made strong magnets' net moments 14% too large on average, and gave moments to 13 of 22 that have no magnetic order. Its competing phases and elements may have used any of our builds. Put on one zero, their energies agreed within 0.13 meV per atom in nine of ten, but about one magnetic run in fifty ended in another state."}, "notes": ["The moments are spins alone, and a site's is that within a sphere whose radius is about 0.4 of its atom's shortest bond.", "A label such as Cr1 counts that element's sites, in the structure's order.", "Plain r²SCAN's moments in the antiferromagnetic metals that we tested were about right where the measured ones are large, but 1 to 2 μB too high where those are about 2 μB or less. Plain r²SCAN also gives moments, small or large, to many metals that have no magnetic order."], "caution": "Some of these results are doubtful; see the notes after them.", "values": {"magnetic_order": "antiferromagnetic", "kind_of_order_is_decided_in_this_method": true, "net_moment_μB_per_formula_unit": 0.0, "site_moments_μB": {"Gd": [6.87, -6.87], "Cr1": [2.9, -2.9], "Cr2": [2.5, -2.5], "Se1": [0.07, -0.07], "Se2": [0.05, -0.05]}, "list_of_orders": [{"order": "the ground state's order (spins opposed in none of the Cr1–Cr1 pairs at 3.77 Å, none of the Cr1–Cr2 pairs at 4.50 Å, all of the Cr1–Cr1 pairs at 6.11 Å, all of the Gd–Gd pairs at 3.67 Å and none of the Cr2–Gd pairs at 3.49 Å)", "energy_meV_per_magnetic_atom": -6.7}, {"order": "spins opposed in none of the Cr1–Cr1 pairs at 3.77 Å, none of the Cr1–Cr2 pairs at 4.50 Å, none of the Cr1–Cr1 pairs at 6.11 Å, all of the Gd–Gd pairs at 3.67 Å and half of the Cr2–Gd pairs at 3.49 Å", "energy_meV_per_magnetic_atom": -0.6}, {"order": "parallel spins", "energy_meV_per_magnetic_atom": 0}, {"order": "Cr opposed to Gd (spins opposed in none of the Cr1–Cr1 pairs at 3.77 Å, none of the Cr1–Cr2 pairs at 4.50 Å, none of the Cr1–Cr1 pairs at 6.11 Å, none of the Gd–Gd pairs at 3.67 Å and all of the Cr2–Gd pairs at 3.49 Å)", "energy_meV_per_magnetic_atom": 0.2}, {"order": "spins opposed in all of the Cr1–Cr1 pairs at 3.77 Å, half of the Cr1–Cr2 pairs at 4.50 Å, half of the Cr1–Cr1 pairs at 6.11 Å, half of the Gd–Gd pairs at 3.67 Å and all of the Cr2–Gd pairs at 3.49 Å", "energy_meV_per_magnetic_atom": 15.1}]}, "structure": {"cell": {"a": 11.612, "b": 3.782, "c": 8.149, "beta": 91.19}, "sites": [["Gd", "4i", 0.2278, 0, 0.3087], ["Cr", "2a", 0, 0, 0], ["Cr", "2d", 0, 0.5, 0.5], ["O", "4i", 0.3334, 0, 0.5581], ["Se", "4i", 0.05, 0, 0.7004], ["Se", "4i", 0.3573, 0, 0.9681]], "relaxed_in": "r²SCAN", "starting_structure": "a guess, made by putting other elements into another crystal's structure, and relaxing or resizing it with learned potentials"}, "ground_state": {"method": "r²SCAN", "program": "dft", "energy_above_hull_meV_per_atom": 9}, "notes_on_the_results": {"notes": ["By their coarse meshes of k-points, the list's energies can be several meV off.", "Cr spins are parallel out to 4.49 Å, and opposed in all of the Cr1–Cr1 pairs at 6.11 Å and in all of the Cr2–Cr2 pairs at 6.11 Å. Gd spins are opposed in all of the Gd–Gd pairs at 3.67 Å and in none at 3.78 Å.", "This is the lowest state found from 14 collinear starts. The list's distances and energies, per Gd or Cr atom, are from rougher runs with fewer k-points, on the structure relaxed from parallel spins. With the two compared states relaxed and with the full k-points, this state lies 7.0 meV per Gd or Cr atom below parallel spins. The list leaves out further states, from +3.2 up.", "The ground state's bands, in r²SCAN, touch or overlap only slightly, and that functional can close a real gap."]}}